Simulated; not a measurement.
{"property": "nucleation of a metal on a surface: a small cluster, flat against heaped", "metal": "Sb", "atoms": 4, "substrate": "bare MgO(100)", "series": ["Sb clusters on bare MgO(100), by the number of atoms", "Clusters of 4 atoms on bare MgO(100), by the metal", "Clusters of 4 Sb atoms, by the substrate"], "slab": "The slab was cut from the bulk crystal, with 3 planes, of which the lowest is held. Its back is bare and relaxed. Its cell has 96 atoms.", "method": "Plane-wave PAW DFT, with a dipole correction, a 2×2 k-mesh shifted off Γ and 0.03 eV of Gaussian smearing, from which the energies are extrapolated to none. r²SCAN+rVV10 (cutoff 570 eV) chose the structures. PBEsol (510 eV) and rev-vdW-DF2 (510 eV) relaxed those again wherever they give a value, with no wider search. All are on r²SCAN+rVV10's lattice. HSE06+D3(BJ) (510 eV) gives single points on r²SCAN+rVV10's structures. In the DFT code each final energy had a search for lower electronic states with collinear spins, which doesn't try every magnetic order. There is no spin–orbit, zero-point or thermal term, and no vibrations were calculated. The free atom is in each method's lowest state, which needn't be the real atom's.", "search": "The learned potentials PET-MAD-S v1.6.0 and PET-OMat-S v1.0.0 (with D3) and a third one relaxed 470 random, grown and altered starts, and any that split or came within 4.3 Å of its periodic image was dropped. r²SCAN+rVV10 at 450 eV on a 1×1 k-mesh shifted off Γ began to relax 18 of their low structures, and went on with 7, of which 3 had the full settings. A potential also chose some of the relaxations' steps, but every structure here ends on DFT's own forces (at most 0.06 eV/Å, or 0.08 in the other relaxed methods).", "definitions": "A cluster is heaped if an atom sits on top of others, or stands over 1.2 Å above one and clearly further from the slab, so an upright one counts. Any other is called flat, and can be tilted, puckered or even three-dimensional. Either may be a saddle. One under which a bond of the slab has parted counts apart, as reacted. Reactions, alloying and defects weren't searched for. But for their difference, the energies are of the lower of flat and heaped, and a positive binding is a gain.", "known_errors": "This method missed our own marks against measurements. In r²SCAN+rVV10, dimers' binding on metals had a median error of 47% (0.09 eV; always guessing the measured median gives 34%), too strong in 6 of 14, with the right sign in 10 of 11 changes over 0.1 eV. Lone atoms' binding, nearly all on metals, had a median error of 26% (0.53 eV; always guessing the measured median gives 15%), too strong in 21 of 26, with the right sign in 48 of 62 changes over 0.1 eV. Whether the flat cluster of six is the lower gave the observed wetting in 50 of 59 pairs, and wrongly said 'wets' in 9 and 'does not wet' in 0, while guessing that metals alone are wetted gets 50. No nitride, silica or passivated face was among these. A search of twice the effort from another seed, on 25 random pairs of this sort, ended over 0.1 eV lower for 8 of 129 structures and as much higher for 1 (by at most 1.2 eV, or 11% of that one's binding against free atoms). It found 6 forms that the first hadn't, and missed 3. With a denser mesh (and a metal one layer thicker) or a wider sheet, the binding per atom of 12 clusters of four against free atoms moved by at most 0.09 eV (2%). Heaped less flat moved by at most 0.11 eV (10% of its mean size), but for one case whose new search missed the lowest heap, by 2.0 eV.", "energies_eV": {"heaped less flat, for the whole cluster (positive if flat is lower)": {"r²SCAN+rVV10": -1.32, "PBEsol": -1.35, "rev-vdW-DF2": -1.37, "HSE06+D3(BJ)": -0.99}, "binding per atom, against lone adatoms": {"r²SCAN+rVV10": 1.77, "PBEsol": 1.96, "rev-vdW-DF2": 1.87, "HSE06+D3(BJ)": 1.72}, "binding of the last atom, against a lone adatom": {"r²SCAN+rVV10": 2.7, "PBEsol": 3.04, "rev-vdW-DF2": 2.9}, "binding per atom, against free atoms": {"r²SCAN+rVV10": 2.45, "PBEsol": 2.72, "rev-vdW-DF2": 2.57, "HSE06+D3(BJ)": 2.61}, "binding against two clusters, of 2 and 2 atoms": {"r²SCAN+rVV10": 2.69, "PBEsol": 2.82, "rev-vdW-DF2": 2.57, "HSE06+D3(BJ)": 2.61}}, "agreement_on_the_sign": {"heaped less flat, for the whole cluster (positive if flat is lower)": "all 4 methods agree", "binding per atom, against lone adatoms": "all 4 methods agree"}, "structures_in_r²SCAN+rVV10": {"surface_cell_ang": [[11.87, 0.0], [0.0, 11.87]], "flat": {"shape": "planar", "raised_atoms": 0, "distances_between_neighbours_ang": [2.79, 2.79, 2.79, 2.79, 3.63], "each_atom's_nearest_in_the_slab_ang": ["Mg 3.07", "O 2.32", "Mg 3.08", "O 2.32"], "heights_over_the_clean_slab's_highest_atom_but_H_ang": [3.13, 2.51, 3.13, 2.51], "largest_move_of_a_slab_atom_but_H_ang": 0.22, "bader_charge_e": -0.28, "atoms'_Hirshfeld_moments_muB": [0.0, 0.0, 0.0, 0.0], "moment_of_the_cell_muB": 0.0, "highest_filled_and_lowest_empty_level_on_the_mesh_from_the_vacuum_eV": [-4.41, -3.04], "binding_within_the_cluster_lifted_off_and_frozen_eV": 7.24, "binding_of_that_frozen_cluster_to_the_slab_eV": 1.22, "distance_to_its_periodic_image_ang": 7.8, "atoms_from_its_middle_ang": ["Sb 0.00 -2.03 0.31", "Sb -1.82 0.00 -0.31", "Sb 0.00 2.03 0.31", "Sb 1.82 0.00 -0.31"], "nearest_slab_atoms_ang": ["O 1.50 0.00 -2.61", "O -1.50 0.00 -2.61", "Mg 0.00 -1.60 -2.74", "Mg 0.00 1.60 -2.74", "Mg 3.02 1.53 -2.86", "Mg -3.02 -1.53 -2.86", "Mg -3.02 1.53 -2.86", "Mg 3.02 -1.53 -2.86"]}, "heaped": {"shape": "three-dimensional", "raised_atoms": 1, "distances_between_neighbours_ang": [2.82, 2.82, 2.83, 2.84, 2.84, 2.84], "each_atom's_nearest_in_the_slab_ang": ["O 3.22", "O 3.34", "O 5.68", "O 3.42"], "heights_over_the_clean_slab's_highest_atom_but_H_ang": [3.15, 3.28, 5.57, 3.33], "largest_move_of_a_slab_atom_but_H_ang": 0.02, "bader_charge_e": -0.05, "atoms'_Hirshfeld_moments_muB": [0.0, 0.0, 0.0, 0.0], "moment_of_the_cell_muB": 0.0, "highest_filled_and_lowest_empty_level_on_the_mesh_from_the_vacuum_eV": [-5.51, -2.23], "binding_within_the_cluster_lifted_off_and_frozen_eV": 9.05, "binding_of_that_frozen_cluster_to_the_slab_eV": 0.74, "distance_to_its_periodic_image_ang": 9.2, "atoms_from_its_middle_ang": ["Sb 1.10 -1.14 -0.68", "Sb 0.41 1.59 -0.56", "Sb 0.10 -0.06 1.74", "Sb -1.61 -0.39 -0.50"], "nearest_slab_atoms_ang": ["O 0.70 -0.81 -3.86", "O 0.69 2.16 -3.83", "O -2.27 -0.81 -3.83", "Mg 2.18 -2.30 -3.88", "Mg -0.79 0.68 -3.87"]}}, "states_in_HSE06+D3(BJ)": {"flat": {"moment_of_the_cell_muB": 0.0, "highest_filled_and_lowest_empty_level_on_the_mesh_from_the_vacuum_eV": [-4.63, -2.75]}, "heaped": {"moment_of_the_cell_muB": 0.0, "highest_filled_and_lowest_empty_level_on_the_mesh_from_the_vacuum_eV": [-5.78, -1.99]}, "clean slab": {"band_edges_from_the_vacuum_on_a_2x2_mesh_through_Gamma_eV": [-6.11, -1.22]}, "D3's_part_of_heaped_less_flat_which_can_jump_with_coordination_eV": 0.57}, "lone_adatom": {"binding_against_the_free_atom_eV": {"r²SCAN+rVV10": 0.68, "PBEsol": 0.76, "rev-vdW-DF2": 0.7, "HSE06+D3(BJ)": 0.89}, "in_r²SCAN+rVV10": {"each_atom's_nearest_in_the_slab_ang": ["O 2.16"], "heights_over_the_clean_slab's_highest_atom_but_H_ang": [2.25], "largest_move_of_a_slab_atom_but_H_ang": 0.11, "bader_charge_e": -0.2, "atoms'_Hirshfeld_moments_muB": [0.8], "moment_of_the_cell_muB": 1.0, "highest_filled_and_lowest_empty_level_on_the_mesh_from_the_vacuum_eV": [-3.97, -3.27]}}, "free_atom's_unpaired_electrons": {"r²SCAN+rVV10": 3.0, "PBEsol": 3.0, "rev-vdW-DF2": 3.0, "HSE06+D3(BJ)": 3.0}, "clean_slab_in_r²SCAN+rVV10": {"band_edges_from_the_vacuum_on_a_2x2_mesh_through_Gamma_eV": [-5.46, -1.36]}, "other_runs": "Those of the lone adatom, the clean slab and the other references are in this pair's record of two atoms, and each smaller cluster's in its own.", "run_times": ["relaxations with a learned potential, and not DFT, 5 runs (100 atoms): 1 to 15 s each on one shared H100.", "search for a cluster's structures on the learned potential PET-MAD-S v1.6.0 (100 atoms): 314 s on 8 vCPUs (AMD EPYC).", "search for a cluster's structures on the learned potential PET-OMat-S v1.0.0 (100 atoms): 436 s on 8 vCPUs (AMD EPYC).", "r²SCAN+rVV10 points of a first look at a cluster, in the DFT code, 7 runs (100 atoms): 93 to 205 s each on 8 vCPUs (AMD EPYC, AMD EPYC 9755).", "r²SCAN+rVV10 points of a first look at a cluster (first steps chosen on PET-MAD-S v1.6.0, corrected to them), in the DFT code, 7 runs (100 atoms): 144 to 359 s each on 8 vCPUs (AMD EPYC, AMD EPYC 9755, Intel Xeon).", "r²SCAN+rVV10 points of a first look at a cluster (first steps chosen on PET-OMat-S v1.0.0, corrected to them), in the DFT code, 4 runs (100 atoms): 113 to 173 s each on 8 vCPUs (AMD EPYC, AMD EPYC 9755).", "r²SCAN+rVV10 points that relax a cluster (first steps chosen on PET-OMat-S v1.0.0, corrected to them), in the DFT code (100 atoms): 74 s on 8 vCPUs (AMD EPYC).", "r²SCAN+rVV10 points that relax a cluster, in the DFT code, 2 runs (100 atoms): 67 to 158 s each on 8 vCPUs (Intel Xeon).", "r²SCAN+rVV10 points that relax a cluster (first steps chosen on PET-MAD-S v1.6.0, corrected to them), in the DFT code (100 atoms): 100 s on 8 vCPUs (AMD EPYC).", "r²SCAN+rVV10 points that relax a cluster, with the search for lower states (first steps chosen on PET-OMat-S v1.0.0, corrected to them), in the DFT code, 2 runs (100 atoms): 1,365 to 1,385 s each on 16 vCPUs (Intel Xeon).", "r²SCAN+rVV10 points that relax a cluster, with the search for lower states, in the DFT code (100 atoms): 140 s on 16 vCPUs (AMD EPYC).", "PBEsol points that relax a cluster, with the search for lower states (first steps chosen on PET-OMat-S v1.0.0, corrected to them), in the DFT code, 2 runs (100 atoms): 111 to 136 s each on 16 vCPUs (AMD EPYC, Intel Xeon).", "rev-vdW-DF2 points that relax a cluster, with the search for lower states (first steps chosen on PET-OMat-S v1.0.0, corrected to them), in the DFT code, 2 runs (100 atoms): 96 to 172 s each on 16 vCPUs (AMD EPYC).", "HSE06+D3(BJ) single point of a cluster on its slab, with the search for lower states, in the DFT code, 2 runs (100 atoms): 47 to 50 s each on one H100.", "r²SCAN+rVV10 single points of a cluster lifted off its slab, with the search for lower states, in the DFT code, 2 runs (4 atoms): 51 to 140 s each on 8 vCPUs (AMD EPYC 9755)."]}